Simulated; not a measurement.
{"property": "nucleation of a metal on a surface: a small cluster, flat against heaped", "metal": "Zn", "atoms": 5, "substrate": "Si(111), with one CH₃ on each top Si atom", "series": ["Zn clusters on Si(111), with one CH₃ on each top Si atom, by the number of atoms", "Clusters of 5 atoms on Si(111), with one CH₃ on each top Si atom, by the metal", "Clusters of 5 Zn atoms, by the substrate"], "slab": "The slab was cut from the bulk crystal, with 3 bilayers and an H-capped back. The lowest bilayer and its H are held. Its cell has 99 atoms. A cluster on top may be only metastable, and bindings can't be compared between metals here.", "method": "Plane-wave PAW DFT, with a dipole correction, a 2×2 k-mesh and 0.03 eV of Gaussian smearing, from which the energies are extrapolated to none. r²SCAN+rVV10 (cutoff 510 eV) chose the structures. PBEsol (510 eV) and rev-vdW-DF2 (510 eV) relaxed those again wherever they give a value, with no wider search. All are on r²SCAN+rVV10's lattice. In the DFT code each final energy had a search for lower electronic states with collinear spins, which doesn't try every magnetic order. There is no spin–orbit, zero-point or thermal term, and no vibrations were calculated. The free atom is in each method's lowest state, which needn't be the real atom's.", "search": "The learned potentials PET-MAD-S v1.6.0 and PET-OMat-S v1.0.0 (with D3) and a third one relaxed 470 random, grown and altered starts, and any that split or came within 4.3 Å of its periodic image was dropped. r²SCAN+rVV10 at 450 eV on a 1×1 k-mesh shifted off Γ began to relax 22 of their low structures, and went on with 9, of which 4 had the full settings. A potential also chose some of the relaxations' steps, but every structure here ends on DFT's own forces (at most 0.06 eV/Å, or 0.08 in the other relaxed methods).", "definitions": "A cluster is heaped if an atom sits on top of others, or stands over 1.2 Å above one and clearly further from the slab, so an upright one counts. Any other is called flat, and can be tilted, puckered or even three-dimensional. Either may be a saddle. One under which a bond of the slab has parted counts apart, as reacted. Reactions, alloying and defects weren't searched for. But for their difference, the energies are of the lower of flat and heaped, and a positive binding is a gain.", "known_errors": "This method missed our own marks against measurements. In r²SCAN+rVV10, dimers' binding on metals had a median error of 47% (0.09 eV; always guessing the measured median gives 34%), too strong in 6 of 14, with the right sign in 10 of 11 changes over 0.1 eV. Lone atoms' binding, nearly all on metals, had a median error of 26% (0.53 eV; always guessing the measured median gives 15%), too strong in 21 of 26, with the right sign in 48 of 62 changes over 0.1 eV. Whether the flat cluster of six is the lower gave the observed wetting in 50 of 59 pairs, and wrongly said 'wets' in 9 and 'does not wet' in 0, while guessing that metals alone are wetted gets 50. No nitride, silica or passivated face was among these. A search of twice the effort from another seed, on 25 random pairs of this sort, ended over 0.1 eV lower for 8 of 129 structures and as much higher for 1 (by at most 1.2 eV, or 11% of that one's binding against free atoms). It found 6 forms that the first hadn't, and missed 3. With a denser mesh (and a metal one layer thicker) or a wider sheet, the binding per atom of 12 clusters of four against free atoms moved by at most 0.09 eV (2%). Heaped less flat moved by at most 0.11 eV (10% of its mean size), but for one case whose new search missed the lowest heap, by 2.0 eV.", "energies_eV": {"heaped less flat, for the whole cluster (positive if flat is lower)": {"r²SCAN+rVV10": -0.46, "PBEsol": -0.51, "rev-vdW-DF2": -0.27}, "binding per atom, against lone adatoms": {"r²SCAN+rVV10": 0.33, "PBEsol": 0.36, "rev-vdW-DF2": 0.15}, "binding of the last atom, against a lone adatom": {"r²SCAN+rVV10": 0.33, "PBEsol": 0.33, "rev-vdW-DF2": 0.15}, "energy per atom over the bulk metal": {"r²SCAN+rVV10": 1.25, "PBEsol": 1.18, "rev-vdW-DF2": 0.86}, "binding per atom, against free atoms": {"r²SCAN+rVV10": 0.44, "PBEsol": 0.4, "rev-vdW-DF2": 0.24}, "binding against two clusters, of 3 and 2 atoms": {"r²SCAN+rVV10": 0.99, "PBEsol": 1.07, "rev-vdW-DF2": 0.49}}, "agreement_on_the_sign": {"heaped less flat, for the whole cluster (positive if flat is lower)": "all 3 methods agree", "binding per atom, against lone adatoms": "all 3 methods agree"}, "structures_in_r²SCAN+rVV10": {"surface_cell_ang": [[11.53, 0.0], [-5.77, 9.99]], "flat": {"shape": "planar", "raised_atoms": 0, "distances_between_neighbours_ang": [2.66, 2.66, 2.66, 2.67, 2.85, 2.85, 3.0], "each_atom's_nearest_in_the_slab_ang": ["H 2.99, H 3.09, H 3.25, C 3.43", "H 2.86", "H 2.99, H 3.04, H 3.16", "H 2.92, H 3.06, H 3.14", "H 2.95, H 3.29"], "heights_over_the_clean_slab's_highest_atom_but_H_ang": [3.19, 3.15, 3.08, 2.98, 3.24], "largest_move_of_a_slab_atom_but_H_ang": 0.03, "bader_charge_e": 0.06, "atoms'_Hirshfeld_moments_muB": [0.0, 0.0, 0.0, 0.0, 0.0], "moment_of_the_cell_muB": 0.0, "highest_filled_and_lowest_empty_level_on_the_mesh_from_the_vacuum_eV": [-4.28, -3.05], "binding_within_the_cluster_lifted_off_and_frozen_eV": 1.04, "binding_of_that_frozen_cluster_to_the_slab_eV": 0.7, "distance_to_its_periodic_image_ang": 6.2, "atoms_from_its_middle_ang": ["Zn -2.60 1.10 0.06", "Zn -1.57 -1.36 0.02", "Zn 1.42 -1.52 -0.05", "Zn 0.06 0.98 -0.15", "Zn 2.70 0.80 0.11"], "nearest_slab_atoms_ang": ["H -1.46 -0.77 -2.77", "H 0.74 -0.08 -2.78", "H 2.15 1.00 -2.78", "H -1.66 0.99 -2.77", "H 2.38 -0.75 -2.77", "H 0.25 -2.33 -2.74", "H 0.46 2.55 -2.74", "H -3.08 -0.07 -2.76", "H -3.39 2.56 -2.73"]}, "heaped": {"shape": "three-dimensional", "raised_atoms": 1, "distances_between_neighbours_ang": [2.56, 2.57, 2.58, 2.58, 2.58, 2.58, 2.63], "each_atom's_nearest_in_the_slab_ang": ["H 3.02", "H 3.10, H 3.54", "H 3.20, H 3.35, H 3.41", "H 5.24", "H 2.98, H 3.06, H 3.28, H 3.34"], "heights_over_the_clean_slab's_highest_atom_but_H_ang": [3.34, 3.43, 3.41, 5.5, 3.07], "largest_move_of_a_slab_atom_but_H_ang": 0.02, "bader_charge_e": 0.06, "atoms'_Hirshfeld_moments_muB": [0.0, 0.0, 0.0, 0.0, 0.0], "moment_of_the_cell_muB": 0.0, "highest_filled_and_lowest_empty_level_on_the_mesh_from_the_vacuum_eV": [-4.23, -3.0], "binding_within_the_cluster_lifted_off_and_frozen_eV": 1.75, "binding_of_that_frozen_cluster_to_the_slab_eV": 0.45, "distance_to_its_periodic_image_ang": 6.4, "atoms_from_its_middle_ang": ["Zn 0.29 -2.03 -0.41", "Zn 1.98 -0.10 -0.32", "Zn -0.54 0.41 -0.34", "Zn 0.54 -0.64 1.75", "Zn -2.26 2.37 -0.68"], "nearest_slab_atoms_ang": ["H -1.26 1.61 -3.38", "H 0.66 -1.69 -3.38", "H -3.68 2.68 -3.37", "H 2.08 -0.65 -3.38", "H 0.36 0.92 -3.36", "H -3.47 0.93 -3.36", "H -1.56 4.25 -3.36", "H -1.75 -0.65 -3.35"]}}, "lone_adatom": {"binding_against_the_free_atom_eV": {"r²SCAN+rVV10": 0.11, "PBEsol": 0.04, "rev-vdW-DF2": 0.09}, "in_r²SCAN+rVV10": {"each_atom's_nearest_in_the_slab_ang": ["H 3.17, H 3.19, H 3.22, H 3.60, H 3.64"], "heights_over_the_clean_slab's_highest_atom_but_H_ang": [3.18], "largest_move_of_a_slab_atom_but_H_ang": 0.01, "bader_charge_e": 0.02, "atoms'_Hirshfeld_moments_muB": [0.0], "moment_of_the_cell_muB": 0.0, "highest_filled_and_lowest_empty_level_on_the_mesh_from_the_vacuum_eV": [-4.04, -2.81]}}, "free_atom's_unpaired_electrons": {"r²SCAN+rVV10": 0.0, "PBEsol": 0.0, "rev-vdW-DF2": 0.0, "HSE06+D3(BJ)": 0.0}, "bulk_metal_cohesive_energy_eV": {"r²SCAN+rVV10": 1.69, "PBEsol": 1.58, "rev-vdW-DF2": 1.1}, "clean_slab_in_r²SCAN+rVV10": {"band_edges_from_the_vacuum_on_a_3x3_mesh_through_Gamma_eV": [-3.96, -2.72]}, "other_runs": "Those of the lone adatom, the clean slab and the other references are in this pair's record of two atoms, and each smaller cluster's in its own.", "run_times": ["relaxations with a learned potential, and not DFT, 5 runs (104 atoms): 1 to 12 s each on one shared H100.", "search for a cluster's structures on the learned potential PET-MAD-S v1.6.0 (104 atoms): 423 s on 8 vCPUs (AMD EPYC).", "search for a cluster's structures on the learned potential PET-OMat-S v1.0.0 (104 atoms): 538 s on 8 vCPUs (Intel Xeon).", "r²SCAN+rVV10 points of a first look at a cluster, in the DFT code, 8 runs (104 atoms): 10 to 23 s each on one H100.", "r²SCAN+rVV10 points of a first look at a cluster (first steps chosen on PET-MAD-S v1.6.0, corrected to them), in the DFT code, 7 runs (104 atoms): 18 to 26 s each on one H100.", "r²SCAN+rVV10 points of a first look at a cluster (first steps chosen on PET-OMat-S v1.0.0, corrected to them), in the DFT code, 7 runs (104 atoms): 17 to 49 s each on one H100.", "r²SCAN+rVV10 points that relax a cluster, in the DFT code, 4 runs (104 atoms): 11 to 13 s each on one H100.", "r²SCAN+rVV10 points that relax a cluster (first steps chosen on PET-OMat-S v1.0.0, corrected to them), in the DFT code (104 atoms): 17 s on one H100.", "r²SCAN+rVV10 points that relax a cluster (first steps chosen on PET-MAD-S v1.6.0, corrected to them), in the DFT code, 4 runs (104 atoms): 17 to 19 s each on one H100.", "r²SCAN+rVV10 points that relax a cluster, with the search for lower states (first steps chosen on PET-MAD-S v1.6.0, corrected to them), in the DFT code, 2 runs (104 atoms): 25 to 35 s each on one H100.", "r²SCAN+rVV10 points that relax a cluster, with the search for lower states, in the DFT code, 2 runs (104 atoms): 18 to 19 s each on one H100.", "PBEsol points that relax a cluster, with the search for lower states (first steps chosen on PET-MAD-S v1.6.0, corrected to them), in the DFT code (104 atoms): 24 s on one H100.", "rev-vdW-DF2 points that relax a cluster, with the search for lower states (first steps chosen on PET-MAD-S v1.6.0, corrected to them), in the DFT code (104 atoms): 28 s on one H100.", "r²SCAN+rVV10 single points of a cluster lifted off its slab, with the search for lower states, in the DFT code, 2 runs (5 atoms): 9 to 10 s each on one H100.", "PBEsol points that relax a cluster, with the search for lower states, in the DFT code (104 atoms): 13 s on one H100.", "rev-vdW-DF2 points that relax a cluster, with the search for lower states, in the DFT code (104 atoms): 19 s on one H100."]}